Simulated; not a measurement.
{"property": "nucleation of a metal on a surface: a small cluster, flat against heaped", "metal": "In", "atoms": 4, "substrate": "bare RuO₂(110)", "series": ["In clusters on bare RuO₂(110), by the number of atoms", "Clusters of 4 atoms on bare RuO₂(110), by the metal", "Clusters of 4 In atoms, by the substrate"], "slab": "The slab was cut from the bulk crystal, with 3 trilayers. The lowest is held at the bulk's places. Its cell has 108 atoms. This slab's lowest state is magnetic in r²SCAN+rVV10, and more weakly so in RPBE, which wasn't checked against a measurement.", "method": "Plane-wave PAW DFT, with a dipole correction, a 3×3 k-mesh and 0.15 eV of Gaussian smearing, from which the energies are extrapolated to none. PBEsol (cutoff 510 eV) chose the structures. r²SCAN+rVV10 (570 eV) and RPBE (510 eV) relaxed those again wherever they give a value, with no wider search. All are on r²SCAN+rVV10's lattice. In the DFT code each final energy had a search for lower electronic states with collinear spins, which doesn't try every magnetic order. There is no spin–orbit, zero-point or thermal term, and no vibrations were calculated. The free atom is in each method's lowest state, which needn't be the real atom's.", "search": "The learned potentials PET-MAD-S v1.6.0 and PET-OMat-S v1.0.0 (with D3) and a third one relaxed 450 random, grown and altered starts, and any that split or came within 4.3 Å of its periodic image was dropped. PBEsol at 450 eV on a 2×2 k-mesh shifted off Γ began to relax 18 of their low structures, and went on with 8, of which 3 had the full settings. A potential also chose some of the relaxations' steps, but every structure here ends on DFT's own forces (at most 0.06 eV/Å, or 0.08 in the other relaxed methods).", "definitions": "A cluster is heaped if an atom sits on top of others, or stands over 1.2 Å above one and clearly further from the slab, so an upright one counts. Any other is called flat, and can be tilted, puckered or even three-dimensional. Either may be a saddle. One under which a bond of the slab has parted counts apart, as reacted. Reactions, alloying and defects weren't searched for. But for their difference, the energies are of the lower of flat and heaped, and a positive binding is a gain.", "known_errors": "This method missed our own marks against measurements. In r²SCAN+rVV10, dimers' binding on metals had a median error of 47% (0.09 eV; always guessing the measured median gives 34%), too strong in 6 of 14, with the right sign in 10 of 11 changes over 0.1 eV. Lone atoms' binding, nearly all on metals, had a median error of 26% (0.53 eV; always guessing the measured median gives 15%), too strong in 21 of 26, with the right sign in 48 of 62 changes over 0.1 eV. Whether the flat cluster of six is the lower gave the observed wetting in 50 of 59 pairs, and wrongly said 'wets' in 9 and 'does not wet' in 0, while guessing that metals alone are wetted gets 50. No nitride, silica or passivated face was among these. A search of twice the effort from another seed, on 25 random pairs of this sort, ended over 0.1 eV lower for 8 of 129 structures and as much higher for 1 (by at most 1.2 eV, or 11% of that one's binding against free atoms). It found 6 forms that the first hadn't, and missed 3. With a denser mesh (and a metal one layer thicker) or a wider sheet, the binding per atom of 12 clusters of four against free atoms moved by at most 0.09 eV (2%). Heaped less flat moved by at most 0.11 eV (10% of its mean size), but for one case whose new search missed the lowest heap, by 2.0 eV.", "doubts": ["Some of these results are doubtful; see the notes after them."], "energies_eV": {"heaped less flat, for the whole cluster (positive if flat is lower)": {"PBEsol": 0.48, "r²SCAN+rVV10": 0.52, "RPBE": 0.37}, "binding per atom, against lone adatoms": {"PBEsol": -0.01, "r²SCAN+rVV10": -0.17, "RPBE": -0.34}, "binding of the last atom, against a lone adatom": {"PBEsol": 0.0}, "binding per atom, against free atoms": {"PBEsol": 3.07, "r²SCAN+rVV10": 3.13, "RPBE": 2.24}, "binding against two clusters, of 2 and 2 atoms": {"PBEsol": -0.13, "r²SCAN+rVV10": -0.15}}, "agreement_on_the_sign": {"heaped less flat, for the whole cluster (positive if flat is lower)": "all 3 methods agree", "binding per atom, against lone adatoms": "too close to tell, as a value is within 0.04 eV of zero"}, "structures_in_PBEsol": {"surface_cell_ang": [[11.25, 0.0], [-4.16, 10.45]], "flat": {"shape": "planar", "raised_atoms": 0, "distances_between_neighbours_ang": [2.97, 2.97, 3.47, 3.75, 3.76], "each_atom's_nearest_in_the_slab_ang": ["O 2.11", "O 2.15", "O 2.14", "O 2.14"], "heights_over_the_clean_slab's_highest_atom_but_H_ang": [1.22, 1.94, 1.18, 1.18], "largest_move_of_a_slab_atom_but_H_ang": 0.23, "bader_charge_e": 2.41, "atoms'_Hirshfeld_moments_muB": [0.0, 0.0, 0.0, 0.0], "moment_of_the_cell_muB": 3.4, "work_function_eV": 3.99, "binding_within_the_cluster_lifted_off_and_frozen_eV": 4.91, "binding_of_that_frozen_cluster_to_the_slab_eV": 7.36, "distance_to_its_periodic_image_ang": 7.4, "atoms_from_its_middle_ang": ["In -1.20 -1.75 -0.16", "In 0.71 1.04 0.56", "In 2.52 -1.19 -0.20", "In -2.03 1.90 -0.20"], "nearest_slab_atoms_ang": ["O -2.24 -3.30 -1.15", "O -1.33 3.64 -1.23", "O 3.88 0.11 -1.23", "O 1.31 1.92 -1.30", "O 1.51 -0.55 -2.52", "O -1.07 1.20 -2.52", "Ru -3.07 1.04 -2.61", "Ru 2.12 -2.47 -2.61", "Ru -0.45 -0.67 -2.64", "O -2.43 -0.82 -2.50", "O 0.15 -2.57 -2.50", "O -3.67 2.94 -2.54", "O 4.09 -2.33 -2.54", "Ru 2.62 1.05 -2.52", "Ru 0.01 2.82 -2.52", "Ru -3.51 -2.46 -2.49", "Ru -0.98 -4.17 -2.49"]}, "heaped": {"shape": "three-dimensional", "raised_atoms": 1, "distances_between_neighbours_ang": [2.88, 3.03, 3.04, 3.54, 3.55], "each_atom's_nearest_in_the_slab_ang": ["O 3.85", "O 2.08", "O 2.16, O 2.42", "O 2.16, O 2.41"], "heights_over_the_clean_slab's_highest_atom_but_H_ang": [3.07, 1.29, 1.13, 1.13], "largest_move_of_a_slab_atom_but_H_ang": 0.22, "bader_charge_e": 2.16, "atoms'_Hirshfeld_moments_muB": [0.0, 0.0, 0.0, 0.0], "moment_of_the_cell_muB": 3.5, "work_function_eV": 4.2, "binding_within_the_cluster_lifted_off_and_frozen_eV": 4.98, "binding_of_that_frozen_cluster_to_the_slab_eV": 6.82, "distance_to_its_periodic_image_ang": 7.9, "atoms_from_its_middle_ang": ["In 0.20 0.29 1.41", "In -1.07 -1.59 -0.36", "In -1.47 1.94 -0.52", "In 2.34 -0.64 -0.53"], "nearest_slab_atoms_ang": ["O -2.06 -3.05 -1.46", "O -1.10 3.85 -1.45", "O 3.99 0.39 -1.45", "O 1.70 -0.29 -2.82", "O -0.88 1.46 -2.82", "Ru -2.91 1.32 -2.89", "Ru 2.32 -2.22 -2.89", "O -2.25 -0.54 -2.75", "O 0.34 -2.30 -2.75", "Ru -0.27 -0.41 -2.89", "Ru 2.81 1.34 -2.79", "Ru 0.22 3.10 -2.79", "O 1.49 2.18 -1.69", "O -3.47 3.19 -2.79", "O 4.26 -2.05 -2.79", "Ru -3.35 -2.16 -2.76", "Ru -0.76 -3.92 -2.76"]}}, "lone_adatom": {"binding_against_the_free_atom_eV": {"PBEsol": 3.08, "r²SCAN+rVV10": 3.3, "RPBE": 2.58}, "in_PBEsol": {"each_atom's_nearest_in_the_slab_ang": ["O 2.31, O 2.32"], "heights_over_the_clean_slab's_highest_atom_but_H_ang": [1.86], "largest_move_of_a_slab_atom_but_H_ang": 0.12, "bader_charge_e": 0.76, "atoms'_Hirshfeld_moments_muB": [0.0], "moment_of_the_cell_muB": 5.3, "work_function_eV": 4.72}}, "free_atom's_unpaired_electrons": {"PBEsol": 1.0, "r²SCAN+rVV10": 1.0, "RPBE": 1.0}, "clean_slab_in_PBEsol": {"work_function_eV": 5.39}, "other_runs": "Those of the lone adatom, the clean slab and the other references are in this pair's record of two atoms, and each smaller cluster's in its own.", "notes_on_the_results": {"doubts": ["The clean slab is magnetic in PBEsol, r²SCAN+rVV10 and RPBE, which may be an artefact, and the energies there include whatever of that magnetism the metal quenches."]}, "run_times": ["relaxations with a learned potential, and not DFT, 5 runs (112 atoms): 1 to 33 s each on one shared H100.", "search for a cluster's structures on the learned potential PET-MAD-S v1.6.0 (112 atoms): 596 s on 8 vCPUs (Intel Xeon).", "search for a cluster's structures on the learned potential PET-OMat-S v1.0.0 (112 atoms): 549 s on 8 vCPUs (AMD EPYC).", "PBEsol points of a first look at a cluster, in the DFT code, 8 runs (112 atoms): 14 to 19 s each on one H100.", "PBEsol points of a first look at a cluster (first steps chosen on PET-OMat-S v1.0.0, corrected to them), in the DFT code, 7 runs (112 atoms): 20 to 39 s each on one H100.", "PBEsol points of a first look at a cluster (first steps chosen on PET-MAD-S v1.6.0, corrected to them), in the DFT code, 3 runs (112 atoms): 26 to 46 s each on one H100.", "PBEsol points that relax a cluster, in the DFT code, 3 runs (112 atoms): 25 to 60 s each on one H100.", "PBEsol points that relax a cluster (first steps chosen on PET-OMat-S v1.0.0, corrected to them), in the DFT code, 3 runs (112 atoms): 19 to 27 s each on one H100.", "PBEsol points that relax a cluster (first steps chosen on PET-MAD-S v1.6.0, corrected to them), in the DFT code (112 atoms): 52 s on one H100.", "PBEsol points that relax a cluster, with the search for lower states (first steps chosen on PET-OMat-S v1.0.0, corrected to them), in the DFT code, 2 runs (112 atoms): 63 to 66 s each on one H100.", "PBEsol points that relax a cluster, with the search for lower states (first steps chosen on PET-MAD-S v1.6.0, corrected to them), in the DFT code (112 atoms): 62 s on one H100.", "r²SCAN+rVV10 points that relax a cluster, with the search for lower states (first steps chosen on PET-OMat-S v1.0.0, corrected to them), in the DFT code (112 atoms): 69 s on one H100.", "RPBE points that relax a cluster, with the search for lower states (first steps chosen on PET-OMat-S v1.0.0, corrected to them), in the DFT code (112 atoms): 70 s on one H100.", "PBEsol single points of a cluster lifted off its slab, with the search for lower states, in the DFT code, 2 runs (4 atoms): 10 to 12 s each on one H100.", "r²SCAN+rVV10 points that relax a cluster, with the search for lower states (first steps chosen on PET-MAD-S v1.6.0, corrected to them), in the DFT code (112 atoms): 92 s on one H100.", "RPBE points that relax a cluster, with the search for lower states (first steps chosen on PET-MAD-S v1.6.0, corrected to them), in the DFT code (112 atoms): 70 s on one H100."]}